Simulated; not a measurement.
{"formula": "Sc2Te2S2O13", "space_group": "P-1", "property": "effective masses", "method": {"name": "r²SCAN without spin–orbit coupling or phonons, as the bare bands' conductivity masses, averaged over each edge's carriers at 300 K", "program": "The DFT code and BoltzTraP2 26.3.1"}, "notes": ["A carrier's mass is the harmonic mean over directions.", "The distance to the next band is the least at one k-point, among the states within 0.1 eV of the edge.", "A density-of-states mass gives the effective density of states at 300 K, and can lie under the conductivity mass where a band isn't parabolic.", "Spin–orbit coupling on its heavy atoms can change the masses markedly.", "Coordinates of k are in the reciprocal axes of the conventional cell.", "The remaining notes are on the crystal's structure and ground state.", "The gap in r²SCAN is typically 20 to 30% too narrow, by our tests."], "caution": "Some of these results are doubtful; see the notes after them.", "values": {"electron_mass_mₑ": 1.4, "electron_masses_by_direction_mₑ": {"at 3° from c": 0.61, "at 9° from the normal to the bc plane": 2.4, "at 9° from b": 12}, "electron_density_of_states_mass_mₑ": 2.7, "effective_density_of_conduction_states_at_300_K_per_cm3": 1.1e+20, "conduction_bottom_at": "zone-boundary point k = (0.5, 0.5, 0)", "distance_to_the_next_conduction_band_eV": 0.34, "hole_mass_mₑ": 9.1, "hole_masses_by_direction_mₑ": {"at 31° from c": 5.7, "at 36° from a": 9.9, "at 17° from the normal to the ac plane": 20}, "hole_density_of_states_mass_mₑ": 8.2, "effective_density_of_valence_states_at_300_K_per_cm3": 5.9e+20, "valence_top_at": "near k = (0.41, 0.22, −0.21)", "distance_to_the_next_valence_band_eV": 0.03}, "structure": {"cell": {"a": 5.188, "b": 7.993, "c": 12.944, "alpha": 89.32, "beta": 87.74, "gamma": 72.42}, "sites": [["Sc", "2i", 0.0925, 0.2326, 0.3809], ["Sc", "2i", 0.2318, 0.2272, 0.8742], ["Te", "2i", 0.4383, 0.5771, 0.3696], ["Te", "2i", 0.4571, 0.4415, 0.1184], ["S", "2i", 0.1155, 0.0834, 0.1278], ["S", "2i", 0.2681, 0.0746, 0.6206], ["O", "2i", 0.0453, 0.1913, 0.2232], ["O", "2i", 0.1071, 0.9872, 0.894], ["O", "2i", 0.1161, 0.5932, 0.1335], ["O", "2i", 0.1522, 0.9354, 0.5943], ["O", "2i", 0.1447, 0.1645, 0.7171], ["O", "2i", 0.152, 0.2022, 0.044], ["O", "2i", 0.2088, 0.2099, 0.5375], ["O", "2i", 0.2502, 0.5686, 0.5717], ["O", "2i", 0.299, 0.3974, 0.3351], ["O", "2i", 0.369, 0.9409, 0.1406], ["O", "2i", 0.3876, 0.4044, 0.9598], ["O", "2i", 0.4112, 0.418, 0.7694], ["O", "2i", 0.4371, 0.9966, 0.3695]], "relaxed_in": "r²SCAN", "starting_structure": "a guess, made by putting other elements into another crystal's structure, and relaxing or resizing it with learned potentials"}, "ground_state": {"method": "r²SCAN", "program": "dft", "energy_above_hull_meV_per_atom": 0, "magnetic_order": "none"}, "notes_on_the_results": {"on_the_method": {"known_error": "We have no test on bands as narrow as its holes', whose masses depend strongly on the functional, and whose real carriers often hop as small polarons, while in our tests the electrons' masses of 12 semiconductors were 8% off HSE06's."}}, "run_times": {"this_property": ["r²SCAN single point with band energies, 6 runs (38 atoms, 24 k-points): from 12 s (bands at 2 k-points) to 2.7 min (bands at 320 k-points) on 16 vCPUs, summing to 11 min.", "BoltzTraP2, band interpolation and Boltzmann transport (38 atoms, 9 bands, 563 irreducible k-points): 7 s on 4 vCPUs (Intel Xeon).", "Together these used 2.9 vCPU-hours."]}}